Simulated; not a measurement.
{"formula": "Sc5Ir6Sn", "space_group": "Immm", "property": "magnetic ground state among collinear orders", "method": {"name": "r²SCAN", "program": "dft", "known_error": "On metals with no moment on V to Ni or in an f shell in our tests, it told rightly whether a magnet has a net moment or is an antiferromagnet in 4 of 7, gave moments to 7 of 18 that have no magnetic order, and made weak magnets' moments several times too large. Its competing phases and elements may have used any of our builds. Put on one zero, their energies agreed within 0.13 meV per atom in nine of ten, but about one magnetic run in fifty ended in another state."}, "notes": ["The moments are spins alone, and a site's is that within a sphere whose radius is about 0.4 of its atom's shortest bond.", "A label such as Ir1 counts that element's sites, in the structure's order.", "The values with spin–orbit coupling rest on a further run, with no atom moved and the spins started along c. All the others leave it out.", "The polarisation is averaged over about 0.1 eV."], "caution": "Some of these results are doubtful; see the notes after them.", "structure": {"cell": {"a": 4.582, "b": 6.323, "c": 13.763}, "sites": [["Sc", "2a", 0, 0, 0], ["Sc", "4i", 0, 0, 0.3354], ["Sc", "4j", 0.5, 0, 0.1679], ["Ir", "4h", 0, 0.2543, 0.5], ["Ir", "8l", 0, 0.2484, 0.1675], ["Sn", "2d", 0.5, 0, 0.5]], "relaxed_in": "r²SCAN", "starting_structure": "a guess, made by putting other elements into another crystal's structure, and relaxing or resizing it with learned potentials"}, "values": {"magnetic_order": "ferromagnetic", "kind_of_order_is_decided_in_this_method": false, "net_moment_μB_per_formula_unit": 0.87, "magnetisation_T": 0.051, "site_moments_μB": {"Ir1": 0.19, "Ir2": 0.18}, "spin_polarisation_at_fermi_level_percent": 61, "with_spin_orbit": {"net_spin_moment_μB_per_formula_unit": 0.0}, "without_it_on_the_same_k_points": {"net_spin_moment_μB_per_formula_unit": 0.5}, "list_of_orders": [{"order": "parallel spins", "energy_meV_per_magnetic_atom": 0}, {"order": "no moments", "energy_meV_per_magnetic_atom": 2.6}]}, "ground_state": {"method": "r²SCAN", "program": "dft", "energy_above_hull_meV_per_atom": 33}, "notes_on_the_results": {"notes": ["By their coarse meshes of k-points, the list's energies can be several meV off.", "The magnetic order is undecided, since the lowest states are too close to rank with confidence. One of them has no moments, and the values are for another. DFT often gives a metal weak moments that the real one lacks, so this one's may not be real.", "This is the lowest state found from seven collinear starts. The list's distances and energies, per Ir, are from rougher runs with fewer k-points, on the structure relaxed from parallel spins. With the full k-points, and relaxed only where that promised a gain, the best other state lies 3.9 meV per Ir higher.", "Its states at the Fermi level have no value with spin–orbit coupling, since the ground state and the further runs with it and without it don't all have the same net moment, which may or may not be the coupling's doing.", "The moments vanish in a run with spin–orbit coupling, so the magnetic order that is given may exist only without it."]}}